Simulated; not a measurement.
{"formula": "RaICl", "space_group": "Pnma", "property": "Bader charges", "method": {"name": "r²SCAN+rVV10, with Bader's analysis of the density", "program": "our DFT code", "known_error": "In our tests on over 100 crystals, our DFT code's and VASP's mean charges of an element differed by 0.01 e in the median, and by about 0.3 e at most, in perchlorates, where our DFT code's match a calculation with all the electrons."}, "notes": ["A Bader charge is not an oxidation state: in a salt it's usually smaller, and in an alloy it also counts how the atoms share the space.", "Our own script averages the atoms' charges, and gives any maximum of the density on a bond between two like atoms of a non-metal or metalloid to those atoms.", "The values leave out spin–orbit coupling.", "The remaining notes are on the crystal's structure and ground state.", "Nearly all the compounds of Ra from which the hull is built are copies of like elements' compounds, so a missing competing phase is likelier than usual.", "The gap of a halide in r²SCAN+rVV10 is typically 25 to 35% too narrow, by our tests.", "With spin–orbit coupling a gap in r²SCAN+rVV10 is usually too narrow, so it needn't be nearer the real one than the gap without."], "structure": {"cell": {"a": 8.726, "b": 5.132, "c": 9.829}, "sites": [["Ra", "4c", 0.2194, 0.25, 0.1186], ["I", "4c", 0.4777, 0.25, 0.8265], ["Cl", "4c", 0.3542, 0.25, 0.4317]], "relaxed_in": "r²SCAN+rVV10", "starting_structure": "a guess, made by putting other elements into another crystal's structure, with its cell estimated from like compounds, by learned potentials and a fit to DFT's volumes"}, "values": {"mean_charges_e": {"Ra": 1.6, "I": -0.76, "Cl": -0.84}, "mean_basin_volumes_Å3": {"Ra": 30.8, "I": 48.3, "Cl": 31.0}}, "ground_state": {"method": "r²SCAN+rVV10", "program": "our DFT code", "energy_above_hull_meV_per_atom": 0, "magnetic_order": "none"}, "run_times": {"this_property": ["Our DFT code, r²SCAN+rVV10 single point with Bader charges (12 atoms, 90 k-points): 60 s on 4 vCPUs (Intel Xeon)."]}}